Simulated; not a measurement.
{"property": "local vibrational modes of a defect", "host": "zinc-blende AlAs", "formula": "AlAs", "defect": "Be on a site of Al paired with Te on a site of As", "symbol": "Be_Al–Te_As", "charge": "0", "space_group_of_the_host": "F-43m", "series": ["Local modes of Be on a site of Al paired with another defect, in zinc-blende AlAs", "Local modes of Be_Al–Te_As in zinc-blende AlAs, by charge", "Local modes of Be_Al–Te_As(0) across hosts"], "method": "Every value is calculated by DFT, and not measured, in the plane-wave PAW program VASP 6.6.1, and is in the meta-GGA r²SCAN unless it's under another method's name. The cell has 64 sites, on the lattice of r²SCAN in our DFT code, with a shifted 2×2×2 k-mesh, a cutoff of 500 eV and the PAW files Al, As_GW, Be and Te_GW. Each run began with a rough one in PBEsol. The form and spin that it starts from were the lowest at this charge in HSE06, in a search of many sites, shapes and spins in our DFT code, on an earlier build, in which this charge is stable for some Fermi levels. That leaves out states whose carrier spreads into the host's bands. Such a search misses a lower form in about 4% of cases. r²SCAN relaxed that start, and moved the light atom (Be#1) by ±0.02 Å along three axes. The other force constants began as the perfect supercell's in r²SCAN, with guessed springs for new bonds. Those that a local mode needs were then calculated, by further moves along it, until at least 95% of it lay along calculated moves. That analysis is by our own code. To compare methods, r²SCAN, the screened hybrid HSE06 and the GGAs PBEsol and RPBE were each set to relax the defect in a cell of 64 sites with one k-point, and to move it there along the highest of those modes, up to three (only the highest of a degenerate set), allowing for a small change in their shape. All keep that one lattice. Each method's own would change its values. There is no dispersion term, spin–orbit coupling, temperature or zero-point expansion of the lattice.", "lab_check": "For modes of heavier atoms, r²SCAN passed a check against 45 measured lines in semiconductors, with none in an oxide. It found no mode for one. Its harmonic values of the rest were 2.0% off on average and 9% at worst, and its changes between defects in one host were 8% off, with the right sign in 269 of the 270 that were over 3%. HSE06 was about 2% off, and PBEsol and RPBE 3 to 4% too low. Over both H and heavier atoms, 45 isotope shifts were 4.6% off. Most of the measured lines were read in abstracts, reviews and tables, and no mode in a gap of the host's bands was among them.", "known_error": "No larger cell was tried in this host. In silicon, a cell of this size with this k-mesh mostly gave wavenumbers up to 3% lower than one of 216 sites, and another structure for H beside Pt or Ag. Harder PAW files at 950 eV changed 115 defects' modes by 0.5% on average and 7% at most. Moving every atom changed three defects' by at most 0.2%. A mode near a band's edge can count as local in one cell and not in another, and one can be missed if it's weakly localised, above all in a gap, or if it lies mostly on a displaced neighbour. Under 1,000 cm⁻¹ HSE06's values, which come from its forces, are now and then rough. ", "definitions": "A local mode here lies outside the perfect crystal's phonon bands (over 1% above their top, or in a gap and 2.5% clear of them), and has at least 30% of its kinetic energy on the light atoms and their neighbours. The defect's other atoms may have modes of their own, which are given apart, and only where they were calculated and lie over 2% above the bands. The point group is that of the atoms within about 3 Å of the defect, to 0.05 Å. Modes that it makes degenerate are given as one, at their mean, since the cell's shape and its k-points can split them, and can lower the point group too. Wavenumbers are harmonic unless they're called anharmonic, and are for each element's commonest isotope. Whether a mode shows in infrared absorption or Raman scattering isn't calculated. A light atom's force constants and own wavenumbers are with every other atom held, along its three principal axes, and aren't lines of a spectrum. Its quartiles are those of the wavenumbers among which its kinetic energy along that axis is shared once all atoms move. Inside the host's bands these are rough, since they rest mostly on the perfect crystal's force constants, and are no sharp lines. A small v is a vacancy.", "structure_in_r²SCAN": {"shape": "One Be lies on a 4-fold site of Al, with 3 As at 2.27 Å and 1 Te at 2.55 Å. One Te lies on a 4-fold site of As, with 1 Be at 2.55 Å and 3 Al at 2.67 Å. Those two atoms are 2.55 Å apart.", "point_group": "C3v", "atoms_Å": {"Be#1": "0.000 0.000 0.000", "As#2": "1.231 1.232 1.463", "As#3": "-1.463 1.232 -1.232", "As#4": "1.232 -1.463 -1.232", "Te#5": "-1.475 -1.474 1.475"}, "largest_force_left_eV/Å": 0.008}, "electrons_in_r²SCAN": {"net_spin_μB": 0, "least_gap_within_one_spin_at_the_k_point_eV": 2.34, "energies_of_other_net_spins_above_it_unrelaxed_with_64_sites_and_one_k_point_eV": {"2 μB": 2.26}}, "top_of_the_host's_phonon_bands_in_r²SCAN": "404 cm⁻¹, from the force constants of a perfect cell of 216 sites. Those lack the long-range field of the longest longitudinal optical waves, which may lie higher, or in a gap. Without that field a gap among the optical bands can also close, and a mode in it then isn't listed.", "local_modes": [{"r²SCAN_wavenumber_cm⁻¹": 494, "degeneracy": 2, "split_in_this_cell_into_cm⁻¹": [494, 494], "lies": "22% above the host's phonon bands", "shares_of_its_kinetic_energy": {"Be#1": 0.91}, "by_method_with_64_sites_and_one_k_point_cm⁻¹": {"r²SCAN": 497, "HSE06": 514, "PBEsol": 511, "RPBE": 515}, "methods'_range_as_%_of_their_mean": 3.5}], "light_atoms_in_r²SCAN": [{"atom": "Be#1", "neighbours_Å": {"As#4": 2.275, "As#2": 2.275, "As#3": 2.275, "Te#5": 2.554}, "principal_axes": [{"axis": "0.09 -0.75 -0.66", "force_constant_eV/Å²": 7.51, "own_wavenumber_cm⁻¹": 476, "quartiles_cm⁻¹": [490, 490, 490]}, {"axis": "0.81 -0.33 0.48", "force_constant_eV/Å²": 7.5, "own_wavenumber_cm⁻¹": 476, "quartiles_cm⁻¹": [490, 490, 490]}, {"axis": "-0.58 -0.58 0.58", "force_constant_eV/Å²": 4.44, "own_wavenumber_cm⁻¹": 366, "quartiles_cm⁻¹": [350, 380, 400]}]}], "bonds_by_method_with_64_sites_and_one_k_point_Å": {"mean from Be#1 to As#4, As#2 and As#3": {"r²SCAN": 2.275, "HSE06": 2.269, "PBEsol": 2.26, "RPBE": 2.259}}, "host_crystal": {"primitive_cell_Å": ["2.8394 -2.8394 0.0000", "-2.8394 0.0000 -2.8393", "2.8394 2.8394 0.0000"], "supercell_matrices": {"64 sites": [[-2, -4, -2], [-2, 0, 2], [-2, 0, -2]]}}, "run_times": ["r²SCAN relaxation, force constants and local modes, in VASP, in the small cell, on a 2×2×2 k-mesh (64 atoms): 1,353 s on 32 vCPUs (AMD EPYC).", "r²SCAN relaxation and displacements, in VASP, in the small cell (64 atoms): 257 s on 16 vCPUs (AMD EPYC).", "HSE06 relaxation and displacements, in VASP, in the small cell (64 atoms): 294 s on 32 vCPUs (AMD EPYC).", "PBEsol relaxation and displacements, in VASP, in the small cell (64 atoms): 111 s on 16 vCPUs (AMD EPYC).", "RPBE relaxation and displacements, in VASP, in the small cell (64 atoms): 102 s on 16 vCPUs (AMD EPYC).", "r²SCAN single point at another spin, in VASP, in the small cell (64 atoms): 133 s on 16 vCPUs (AMD EPYC)."]}